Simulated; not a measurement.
{"property": "nucleation of a metal on a surface: a small cluster, flat against heaped", "metal": "Re", "atoms": 2, "substrate": "α-cristobalite SiO₂(101) with 4.9 F per nm²", "series": ["Re clusters on α-cristobalite SiO₂(101) with 4.9 F per nm², by the number of atoms", "Clusters of 2 atoms on α-cristobalite SiO₂(101) with 4.9 F per nm², by the metal", "Clusters of 2 Re atoms, by the substrate"], "slab": "The slab was cut from the bulk crystal, with two sheets of tetrahedra. Its lowest layers are held at the bulk's places, and their cut bonds are capped with H. Its top was annealed with the learned potential PET-MAD-S 1.6, and r²SCAN+rVV10 then chose among several forms. Its cell has 104 atoms.", "method": "Plane-wave PAW DFT, with a dipole correction, a 2×2 k-mesh and 0.03 eV of Gaussian smearing, from which the energies are extrapolated to none. r²SCAN+rVV10 (cutoff 570 eV) chose the structures. PBEsol (510 eV) and rev-vdW-DF2 (510 eV) relaxed those again wherever they give a value, with no wider search. All are on r²SCAN+rVV10's lattice. HSE06+D3(BJ) (510 eV) gives single points on r²SCAN+rVV10's structures. In the DFT code each final energy had a search for lower electronic states with collinear spins, which doesn't try every magnetic order. There is no spin–orbit, zero-point or thermal term, and no vibrations were calculated. The free atom is in each method's lowest state, which needn't be the real atom's.", "search": "The learned potentials PET-MAD-S v1.6.0 and PET-OMat-S v1.0.0 (with D3) and a third one relaxed 350 random, grown and altered starts, and any that split or came within 4.3 Å of its periodic image was dropped. r²SCAN+rVV10 at 450 eV on a 1×1 k-mesh shifted off Γ began to relax 19 of their low structures, and went on with 9, of which 4 had the full settings. A potential also chose some of the relaxations' steps, but every structure here ends on DFT's own forces (at most 0.06 eV/Å, or 0.08 in the other relaxed methods).", "definitions": "A cluster is heaped if an atom sits on top of others, or stands over 1.2 Å above one and clearly further from the slab, so an upright one counts. Any other is called flat, and can be tilted, puckered or even three-dimensional. Either may be a saddle. One under which a bond of the slab has parted counts apart, as reacted. Reactions, alloying and defects weren't searched for. But for their difference, the energies are of the lower of flat and heaped, and a positive binding is a gain.", "known_errors": "This method missed our own marks against measurements. In r²SCAN+rVV10, dimers' binding on metals had a median error of 47% (0.09 eV; always guessing the measured median gives 34%), too strong in 6 of 14, with the right sign in 10 of 11 changes over 0.1 eV. Lone atoms' binding, nearly all on metals, had a median error of 26% (0.53 eV; always guessing the measured median gives 15%), too strong in 21 of 26, with the right sign in 48 of 62 changes over 0.1 eV. Whether the flat cluster of six is the lower gave the observed wetting in 50 of 59 pairs, and wrongly said 'wets' in 9 and 'does not wet' in 0, while guessing that metals alone are wetted gets 50. No nitride, silica or passivated face was among these. A search of twice the effort from another seed, on 25 random pairs of this sort, ended over 0.1 eV lower for 8 of 129 structures and as much higher for 1 (by at most 1.2 eV, or 11% of that one's binding against free atoms). It found 6 forms that the first hadn't, and missed 3. With a denser mesh (and a metal one layer thicker) or a wider sheet, the binding per atom of 12 clusters of four against free atoms moved by at most 0.09 eV (2%). Heaped less flat moved by at most 0.11 eV (10% of its mean size), but for one case whose new search missed the lowest heap, by 2.0 eV.", "doubts": ["Some of these results are doubtful; see the notes after them."], "note": "Its heaped form reaches 1.7 Å deeper than the flat one, into the surface or a hollow of it, and so isn't a mound on top.", "energies_eV": {"heaped less flat, for the whole cluster (positive if flat is lower)": {"r²SCAN+rVV10": -0.08, "HSE06+D3(BJ)": -0.11}, "binding per atom, against lone adatoms": {"r²SCAN+rVV10": 1.67, "HSE06+D3(BJ)": 1.06}, "binding of the last atom, against a lone adatom": {"r²SCAN+rVV10": 3.34, "HSE06+D3(BJ)": 2.12}, "energy per atom over the bulk metal": {"r²SCAN+rVV10": 6.11}, "binding per atom, against free atoms": {"r²SCAN+rVV10": 1.85, "HSE06+D3(BJ)": 1.4}}, "agreement_on_the_sign": {"heaped less flat, for the whole cluster (positive if flat is lower)": "all 2 methods agree", "binding per atom, against lone adatoms": "all 2 methods agree"}, "changes_of_form": ["In PBEsol the heaped cluster reacted with the surface.", "In rev-vdW-DF2 the heaped cluster reacted with the surface."], "reacted_over_the_lowest_intact_in_r²SCAN+rVV10_eV": -1.68, "structures_in_r²SCAN+rVV10": {"surface_cell_ang": [[12.86, 0.0], [-2.05, 12.69]], "flat": {"shape": "a line", "raised_atoms": 0, "distances_between_neighbours_ang": [2.06], "each_atom's_nearest_in_the_slab_ang": ["F 3.12, F 3.40", "F 2.87"], "heights_over_the_clean_slab's_highest_atom_but_H_ang": [1.65, 1.41], "largest_move_of_a_slab_atom_but_H_ang": 0.04, "bader_charge_e": 0.11, "atoms'_Hirshfeld_moments_muB": [2.2, -0.3], "moment_of_the_cell_muB": 2.0, "highest_filled_and_lowest_empty_level_on_the_mesh_from_the_vacuum_eV": [-4.43, -3.12], "binding_within_the_cluster_lifted_off_and_frozen_eV": 3.19, "binding_of_that_frozen_cluster_to_the_slab_eV": 0.44, "distance_to_its_periodic_image_ang": 11.6, "atoms_from_its_middle_ang": ["Re -0.63 -0.80 0.12", "Re 0.63 0.80 -0.12"], "nearest_slab_atoms_ang": ["F 1.99 2.49 -2.00", "F 0.18 -3.33 -1.53", "F -3.53 -0.17 -1.54"]}, "heaped": {"shape": "a line", "raised_atoms": 1, "distances_between_neighbours_ang": [2.11], "each_atom's_nearest_in_the_slab_ang": ["F 3.12, Si 3.42", "O 2.18, Si 2.50"], "heights_over_the_clean_slab's_highest_atom_but_H_ang": [1.69, -0.33], "largest_move_of_a_slab_atom_but_H_ang": 0.65, "bader_charge_e": 0.32, "atoms'_Hirshfeld_moments_muB": [2.7, -0.7], "moment_of_the_cell_muB": 2.0, "highest_filled_and_lowest_empty_level_on_the_mesh_from_the_vacuum_eV": [-4.59, -3.09], "binding_within_the_cluster_lifted_off_and_frozen_eV": 3.12, "binding_of_that_frozen_cluster_to_the_slab_eV": 0.59, "distance_to_its_periodic_image_ang": 12.4, "atoms_from_its_middle_ang": ["Re 0.06 -0.29 1.01", "Re -0.06 0.29 -1.01"], "nearest_slab_atoms_ang": ["O -0.59 -1.13 -2.58", "Si 0.90 -1.84 -1.91", "O -1.55 2.03 -2.07", "O 0.77 2.28 -3.03", "F 0.80 -2.83 -0.65", "O 2.47 -1.36 -2.18", "Si -2.98 1.24 -2.12"]}, "reacted": {"shape": "a line", "distances_between_neighbours_ang": [2.16], "each_atom's_nearest_in_the_slab_ang": ["F 2.53, O 2.87", "F 1.89"], "heights_over_the_clean_slab's_highest_atom_but_H_ang": [0.6, 0.45], "slab_bonds_parted": {"F–Si": 1}, "largest_move_of_a_slab_atom_but_H_ang": 2.73, "bader_charge_e": 0.81, "atoms'_Hirshfeld_moments_muB": [2.7, -0.8], "moment_of_the_cell_muB": 2.0, "highest_filled_and_lowest_empty_level_on_the_mesh_from_the_vacuum_eV": [-5.27, -3.96], "distance_to_its_periodic_image_ang": 11.1, "atoms_from_its_middle_ang": ["Re 0.93 -0.55 0.08", "Re -0.93 0.55 -0.08"], "nearest_slab_atoms_ang": ["F -2.39 1.02 1.03", "Si -0.76 -0.24 -2.30", "F 2.97 0.80 -0.55", "O 0.18 -1.62 -2.48", "F 2.93 -2.83 -1.01"]}}, "states_in_HSE06+D3(BJ)": {"flat": {"moment_of_the_cell_muB": 2.0, "highest_filled_and_lowest_empty_level_on_the_mesh_from_the_vacuum_eV": [-4.42, -2.99]}, "heaped": {"moment_of_the_cell_muB": 2.0, "highest_filled_and_lowest_empty_level_on_the_mesh_from_the_vacuum_eV": [-4.9, -2.96]}, "clean slab": {"band_edges_from_the_vacuum_on_a_2x2_mesh_through_Gamma_eV": [-10.29, -2.06]}, "D3's_part_of_heaped_less_flat_which_can_jump_with_coordination_eV": -0.2}, "lone_adatom": {"binding_against_the_free_atom_eV": {"r²SCAN+rVV10": 0.18, "PBEsol": 0.06, "rev-vdW-DF2": 0.15, "HSE06+D3(BJ)": 0.34}, "in_r²SCAN+rVV10": {"each_atom's_nearest_in_the_slab_ang": ["F 3.70"], "heights_over_the_clean_slab's_highest_atom_but_H_ang": [1.55], "largest_move_of_a_slab_atom_but_H_ang": 0.04, "bader_charge_e": 0.07, "atoms'_Hirshfeld_moments_muB": [5.0], "moment_of_the_cell_muB": 5.0, "highest_filled_and_lowest_empty_level_on_the_mesh_from_the_vacuum_eV": [-5.03, -3.06]}}, "free_atom's_unpaired_electrons": {"r²SCAN+rVV10": 5.0, "PBEsol": 5.0, "rev-vdW-DF2": 5.0, "HSE06+D3(BJ)": 5.0}, "bulk_metal_cohesive_energy_eV": {"r²SCAN+rVV10": 7.96, "PBEsol": 8.79, "rev-vdW-DF2": 8.08}, "clean_slab_in_r²SCAN+rVV10": {"band_edges_from_the_vacuum_on_a_2x2_mesh_through_Gamma_eV": [-9.39, -2.32]}, "notes_on_the_results": {"doubts": ["Under the heaped cluster, a slab atom over 4.5 Å away moved by 0.5 Å, so its energy may include a change of the surface itself.", "With 1 and 2 Re a reacted structure lies lower in r²SCAN+rVV10, so the intact ones that the energies use are only metastable."]}, "run_times": ["relaxations with a learned potential, and not DFT, 6 runs (105 to 106 atoms): 1 to 17 s each on one shared H100.", "search for a cluster's structures on the learned potential PET-MAD-S v1.6.0, 2 runs (105 to 106 atoms): 428 to 598 s each on 8 vCPUs (AMD EPYC).", "search for a cluster's structures on the learned potential PET-OMat-S v1.0.0, 2 runs (105 to 106 atoms): 405 to 603 s each on 8 vCPUs (AMD EPYC, Intel Xeon).", "r²SCAN+rVV10 points of a first look at a cluster, in the DFT code, 13 runs (105 to 106 atoms): 184 to 1,826 s each on 8 vCPUs (AMD EPYC, AMD EPYC 9755, Intel Xeon).", "r²SCAN+rVV10 points of a first look at a cluster (first steps chosen on PET-MAD-S v1.6.0, corrected to them), in the DFT code, 7 runs (105 to 106 atoms): 195 to 695 s each on 8 vCPUs (AMD EPYC, AMD EPYC 9755, Intel Xeon).", "r²SCAN+rVV10 points of a first look at a cluster (first steps chosen on PET-OMat-S v1.0.0, corrected to them), in the DFT code, 10 runs (105 to 106 atoms): 153 to 1,809 s each on 8 vCPUs (AMD EPYC, AMD EPYC 9755, Intel Xeon).", "r²SCAN+rVV10 points that relax a cluster, in the DFT code, 8 runs (105 to 106 atoms): 105 to 2,022 s each on 8 vCPUs (AMD EPYC, Intel Xeon).", "r²SCAN+rVV10 points that relax a cluster (first steps chosen on PET-OMat-S v1.0.0, corrected to them), in the DFT code, 5 runs (105 to 106 atoms): 209 to 1,532 s each on 8 vCPUs (AMD EPYC, Intel Xeon).", "r²SCAN+rVV10 points that relax a cluster (first steps chosen on PET-MAD-S v1.6.0, corrected to them), in the DFT code, 2 runs (106 atoms): 467 to 1,150 s each on 8 vCPUs (AMD EPYC).", "r²SCAN+rVV10 points that relax a cluster, with the search for lower states (first steps chosen on PET-OMat-S v1.0.0, corrected to them), in the DFT code, 3 runs (105 to 106 atoms): 454 to 1,569 s each on 16 vCPUs (AMD EPYC).", "r²SCAN+rVV10 points that relax a cluster, with the search for lower states (first steps chosen on PET-MAD-S v1.6.0, corrected to them), in the DFT code, 2 runs (106 atoms): 872 to 1,419 s each on 16 vCPUs (AMD EPYC, Intel Xeon).", "r²SCAN+rVV10 points that relax a cluster, with the search for lower states, in the DFT code, 2 runs (105 to 106 atoms): 196 to 823 s each on 16 vCPUs (AMD EPYC, Intel Xeon).", "PBEsol points that relax a cluster, with the search for lower states (first steps chosen on PET-OMat-S v1.0.0, corrected to them), in the DFT code, 2 runs (105 to 106 atoms): 162 to 734 s each on 16 vCPUs (AMD EPYC, Intel Xeon).", "rev-vdW-DF2 points that relax a cluster, with the search for lower states (first steps chosen on PET-OMat-S v1.0.0, corrected to them), in the DFT code, 2 runs (105 to 106 atoms): 153 to 661 s each on 16 vCPUs (AMD EPYC, Intel Xeon).", "HSE06+D3(BJ) single point of a cluster on its slab, with the search for lower states, in the DFT code, 3 runs (105 to 106 atoms): 1,997 to 8,935 s each on 32 vCPUs (AMD EPYC 9755, Intel Xeon).", "r²SCAN+rVV10 single points of a cluster lifted off its slab, with the search for lower states, in the DFT code, 2 runs (2 atoms): 131 to 385 s each on 8 vCPUs (AMD EPYC 9755).", "PBEsol points that relax a cluster, with the search for lower states (first steps chosen on PET-MAD-S v1.6.0, corrected to them), in the DFT code (106 atoms): 411 s on 16 vCPUs (AMD EPYC).", "rev-vdW-DF2 points that relax a cluster, with the search for lower states (first steps chosen on PET-MAD-S v1.6.0, corrected to them), in the DFT code (106 atoms): 1,077 s on 16 vCPUs (Intel Xeon).", "rev-vdW-DF2 points that relax a cluster, with the search for lower states, in the DFT code (106 atoms): 300 s on 16 vCPUs (Intel Xeon).", "r²SCAN+rVV10 relaxation of a clean slab (104 atoms): 128 s on 16 vCPUs (AMD EPYC).", "test of whether clusters break a slab's bonds, on the learned potential PET-MAD-S v1.6.0 (108 atoms): 173 s on 4 vCPUs (Intel Xeon).", "test of whether clusters break a slab's bonds, on the learned potential PET-OMat-S v1.0.0 (108 atoms): 186 s on 4 vCPUs (Intel Xeon).", "drawing of a cluster's random starts, 14 runs (105 to 110 atoms): 3 to 5 s each on 4 vCPUs (AMD EPYC).", "PBEsol relaxation of a clean slab, 2 runs (104 atoms): 28 to 77 s each on 16 vCPUs (AMD EPYC).", "rev-vdW-DF2 relaxation of a clean slab, 2 runs (104 atoms): 52 to 108 s each on 16 vCPUs (AMD EPYC).", "r²SCAN+rVV10 single point of a clean slab, with the search for lower states, in the DFT code (104 atoms): 101 s on 16 vCPUs (AMD EPYC).", "r²SCAN+rVV10 states of a free atom in the DFT code (1 atoms): 43 s on 8 vCPUs (AMD EPYC).", "r²SCAN+rVV10 relaxation of a bulk metal in the DFT code (2 atoms): 18 s on 8 vCPUs (AMD EPYC).", "r²SCAN+rVV10 single point of a clean slab, for its band edges, in the DFT code (104 atoms): 9 s on one H200.", "PBEsol single point of a clean slab, with the search for lower states, in the DFT code (104 atoms): 59 s on 16 vCPUs (AMD EPYC).", "PBEsol states of a free atom in the DFT code (1 atoms): 14 s on 8 vCPUs (AMD EPYC).", "PBEsol relaxation of a bulk metal in the DFT code (2 atoms): 11 s on 8 vCPUs (AMD EPYC).", "rev-vdW-DF2 single point of a clean slab, with the search for lower states, in the DFT code (104 atoms): 75 s on 16 vCPUs (AMD EPYC).", "rev-vdW-DF2 states of a free atom in the DFT code (1 atoms): 25 s on 8 vCPUs (AMD EPYC).", "rev-vdW-DF2 relaxation of a bulk metal in the DFT code (2 atoms): 15 s on 8 vCPUs (AMD EPYC).", "HSE06+D3(BJ) single point of a clean slab, with the search for lower states, in the DFT code (104 atoms): 43 s on one H200.", "HSE06+D3(BJ) states of a free atom in the DFT code (1 atoms): 29 s on 8 vCPUs (AMD EPYC).", "HSE06+D3(BJ) single point of a clean slab, for its band edges, in the DFT code (104 atoms): 10 s on one H100."]}